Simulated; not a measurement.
{"formula": "Mn2P", "space_group": "P4/nmm", "property": "orbital make-up of the electronic states", "method": {"name": "r²SCAN, with Löwdin's projections of the states", "program": "our DFT code", "known_error": "In our tests on 61 crystals, our DFT code and VASP agreed within 0.05 eV on a centre and 1 point on a share nine times in ten, but another choice of orbitals often changes a share by 10 to 60% of itself, and typically moves a centre by 0.1 eV, or by 0.3 for an early metal's d and 0.7 for a metal's p."}, "notes": ["Our DFT code projects the states on free atoms' orbitals, made orthogonal by Löwdin's method, and our own script averages over energy, so counts and shares are approximate.", "A shell's centre is the mean energy of the middle 80% of its filled states, over all its element's atoms, and its marks are the means around their 10% and 90% points. Its count includes its share of the bonds, so a formally empty shell has one too.", "Energies are from the Fermi level, and states are counted down to −12 eV, or −17 for P 3p. A shell may have gaps between its marks, so its centre is a mean and needn't be a level. Weight in a distant band can pull a mark far out, and the centre too.", "Densities of states are of both spins, and are converged to about 5%, except beside narrow peaks and in dips. Those at the Fermi level are averaged over about 0.1 eV, so beside a steep edge they take in its tail.", "The rest of the states lies in shells that aren't named, such as most elements' outer s, or in no orbital, as between the atoms. Most metals' empty p shells aren't projected on, so their neighbours' counts and shares take in part of that weight.", "The remaining notes are on the crystal's structure and ground state.", "r²SCAN can give a metal moments that are too large, or that the real one lacks, and can choose the wrong order.", "r²SCAN's large moments on Mn made several metals' volumes over 5% too large in our tests."], "values": {"filled_shells": {"Mn 3d": {"electrons_per_atom": 5.8, "centre_eV": -2.8, "lower_mark_eV": -5.3, "upper_mark_eV": -0.9}, "P 3p": {"electrons_per_atom": 4.0, "centre_eV": -5.04, "lower_mark_eV": -7.0, "upper_mark_eV": -1.8}}, "states_at_the_fermi_level_per_eV_per_atom": 0.45, "mean_states_per_eV_per_atom_in_ranges_from_the_fermi_level": {"−1.5 to 0 eV": 0.68, "−0.3 to 0 eV": 0.44, "0 to 0.3 eV": 0.42, "0 to 1.5 eV": 0.75}, "shares_at_the_fermi_level_percent": {"Mn 3d": 82, "P 3p": 11, "the rest": 6}, "states_at_the_fermi_level_per_eV_per_atom_of_its_element": {"Mn 3d": 0.55, "P 3p": 0.15}}, "structure": {"origin_choice": 2, "cell": {"a": 3.575, "c": 5.98}, "sites": [["Mn", "2a", 0.75, 0.25, 0], ["Mn", "2c", 0.25, 0.25, 0.3511], ["P", "2c", 0.25, 0.25, 0.7426]], "relaxed_in": "r²SCAN", "starting_structure": "a guess, made by putting other elements into a known structure and scaling its cell"}, "ground_state": {"method": "r²SCAN", "program": "our DFT code", "energy_above_hull_meV_per_atom": 0, "magnetic_order": "antiferromagnetic"}, "notes_on_the_results": {"notes": ["Within 1.5 eV of the Fermi level the density of states, per eV and atom and averaged over about 0.1 eV, is highest (1.29) at +1.45 eV. Within 1.5 eV of the Fermi level it is lowest (0.33) at +0.40 eV."]}, "run_times": {"this_property": ["Our DFT code, r²SCAN single point with density of states (12 atoms, 300 k-points, 1,944-point k-mesh for the density of states, spin-polarised): 17 s on 16 vCPUs (AMD EPYC)."]}}